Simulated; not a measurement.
{"series": "Pairs of C on a site of O with a defect on a site of O in bixbyite In2O3, at the charge +3", "what_changes": "the partner", "about": "These values are gathered from the members' own records, and the series may have further members that aren't given here. A pair of members is compared in the methods that have both. The methods disagree on it if two put it in opposite orders, each by more than any stated margin, and it's otherwise too close to tell if one is within that margin. Signs are counted likewise. A percentage is null where the mean size is within the margin. Agreement between methods doesn't show that they're right.", "quantities": [{"quantity": "the relaxation volume with the Fermi level tied to the conduction band's edge, in Å³", "methods_and_checks": ["Plane-wave PAW DFT, from supercells' stresses, with each method on its own lattice. Against measurements, and as a share of their mean size, HSE06 missed the volumes of 12 dopants in Si, Ge, GaAs and diamond by 20% on average, the pressure shifts of 16 levels in Si, Ge, GaAs and InP by 19%, and the traceless dipoles of 6 defects in Si and diamond by 26%, with every clear sign right. Most of those levels' shifts are largely the band's own. No other host was checked, and so no oxide or nitride."], "members": [{"member": "F on a site of O", "note": "In the search this pair lay above its separated parts at every Fermi level, so it isn't bound, and would last only while they can't move.", "HSE06": 34.1, "DD-r²SCAN": 31.9, "r²SCAN": 32.1}, {"member": "N on a site of O", "HSE06": 31.3, "DD-r²SCAN": 29.4, "r²SCAN": 30.0}], "agreement": {"margin": 0.7, "all methods": {"on_each_member's_sign": {"agree": 2, "disagree": 0}, "on_each_pair's_order": {"agree": 1, "disagree": 0}}, "DD-r²SCAN against HSE06": {"on_each_member's_sign": {"agree": 2, "disagree": 0}, "on_each_pair's_order": {"agree": 1, "disagree": 0}, "mean_difference": -2.05, "mean_absolute_difference_as_percent_of_the_mean_size": 6.3, "mean_absolute_difference_in_changes_between_members_as_percent_of_their_mean_size": 10.7}, "r²SCAN against HSE06": {"on_each_member's_sign": {"agree": 2, "disagree": 0}, "on_each_pair's_order": {"agree": 1, "disagree": 0}, "mean_difference": -1.65, "mean_absolute_difference_as_percent_of_the_mean_size": 5.0, "mean_absolute_difference_in_changes_between_members_as_percent_of_their_mean_size": 25.0}}}]}